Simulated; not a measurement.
{"series": "Local modes of an interstitial atom in wurtzite BeO", "what_changes": "the atom, with its charge", "about": "These values are gathered from the members' own records, and the series may have further members that aren't given here. A pair of members is compared in the methods that have both. The methods disagree on it if two put it in opposite orders, each by more than any stated margin, and it's otherwise too close to tell if one is within that margin. Signs are counted likewise. A percentage is null where the mean size is within the margin. Agreement between methods doesn't show that they're right.", "quantities": [{"quantity": "the harmonic wavenumber of the highest local vibrational mode of the defect's light atoms and their neighbours, in cm⁻¹", "methods_and_checks": ["Plane-wave PAW DFT in VASP, by finite displacements, in cells of 64 to 224 sites. Each method relaxes the defect itself, on one fixed lattice. A mode counts as local only outside the host's phonon bands, so a defect with none may still vibrate faster than one whose mode lies in a gap between them. Another method's value is for the mode that is highest in r²SCAN, though it may not be that method's own highest. It's r²SCAN's value times their ratio, which may be from a smaller cell or fewer k-points. A small v is a vacancy. For modes of H, r²SCAN passed a check against 43 measured lines, mostly stretches, in Si, Ge, III–V and II–VI compounds and oxides. Taking the anharmonic fundamental where one is given, it was 3.3% off on average and 12% at worst, and its changes between defects in one host were 15% off, with the right sign in all 61 that were over 3%. Ten of those stretches have only a harmonic value, which was 5% too high on average. With the same anharmonic shifts, HSE06 was about 4% off (mostly too high), PBEsol 6% (mostly too low) and RPBE 3%."], "members": [{"member": "H_i(+1)", "note": "In r²SCAN it lies 255% above the host's phonon bands. The light atom with the largest share is H (95%), which is nearest to O at 0.96 Å.", "r²SCAN": 3873.0, "HSE06": 3935.0, "PBEsol": 3682.0, "RPBE": 3769.0}, {"member": "H_i(-1)", "note": "In r²SCAN it lies 90% above the host's phonon bands. The light atom with the largest share is H (97%), which is nearest to Be at 1.43 Å and Be at 1.43 Å.", "r²SCAN": 2070.0, "HSE06": 2062.0, "PBEsol": 2004.0, "RPBE": 2033.0}], "agreement": {"margin": 10.0, "all methods": {"on_each_member's_sign": {"agree": 2, "disagree": 0}, "on_each_pair's_order": {"agree": 1, "disagree": 0}}, "HSE06 against r²SCAN": {"on_each_member's_sign": {"agree": 2, "disagree": 0}, "on_each_pair's_order": {"agree": 1, "disagree": 0}, "mean_difference": 27.0, "mean_absolute_difference_as_percent_of_the_mean_size": 1.2, "mean_absolute_difference_in_changes_between_members_as_percent_of_their_mean_size": 3.9}, "PBEsol against r²SCAN": {"on_each_member's_sign": {"agree": 2, "disagree": 0}, "on_each_pair's_order": {"agree": 1, "disagree": 0}, "mean_difference": -128.0, "mean_absolute_difference_as_percent_of_the_mean_size": 4.3, "mean_absolute_difference_in_changes_between_members_as_percent_of_their_mean_size": 6.9}, "RPBE against r²SCAN": {"on_each_member's_sign": {"agree": 2, "disagree": 0}, "on_each_pair's_order": {"agree": 1, "disagree": 0}, "mean_difference": -70.5, "mean_absolute_difference_as_percent_of_the_mean_size": 2.4, "mean_absolute_difference_in_changes_between_members_as_percent_of_their_mean_size": 3.7}}}]}